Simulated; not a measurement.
{"material": "F-43m ZnSe(110) on Pm-3m Ca₃PN(110)", "family": "junctions of semiconductors and insulators", "design": {"substrate": "Ca3PN", "film": "ZnSe", "fit": 1}, "method": "One abrupt interface between two stoichiometric slabs in vacuum, at 0 K, with the film strained to the substrate. Indices are on the axes of each space group's standard setting. Each crystal was relaxed beforehand in r²SCAN+rVV10 in VASP. The learned potential PET-MAD ranked its faces and endings, and with D3 chose the arrangement, and but for magnetic metals and some other magnets set the film's thinning and inner displacements and each slab's far face, which DFT holds as they are. r²SCAN+rVV10 in our DFT code (PAW, 480 eV, dipole correction) relaxed up to 6 Å on each side of the interface, and the same atoms of each slab alone, for up to three pairs of endings. The values are those of the pair with the highest work of separation less the cost of its two cuts, which is the potential's less what the bare slabs gain in DFT. Band edges are those of the unstrained bulk crystals in HSE06, plus any spin–orbit shift from r²SCAN in VASP, lined up by the atoms' potentials in each slab's middle, and followed to the interface along any field there.", "check_against_measurements": {"summary": "The valence offsets were compared with published measurements on 103 pairs, whatever face was measured, and the conduction offsets on 40, many of them derived from measured gaps. They were 0.91 and 0.93 eV off (root mean square). Half of the valence offsets were within 0.38 eV, but 19 missed by over 1 eV, and the worst by 3.9 eV. Sorted afterwards, those with a face that is said to be made neutral by a partly filled plane, or with a warning of a field, did no better than predicting no change, and those with a gap of over 6 eV were about 1.2 eV off. The work and the dipole are unchecked. About a fifth of the library was added after this comparison: most of its magnets, ordered alloys and semimetals, every crystal of over 24 atoms, and those with Pr, Nd or a noble gas.", "properties": {"valence offset": {"bar": "missed, with a mean error in a change of 0.92 eV, against a bar of 0.35 and 1.76 for predicting no change", "least_change_taken_as_resolved": "0.95 eV"}, "conduction offset": {"bar": "missed, with a mean error in a change of 0.70 eV, against a bar of 0.35 and 1.42 for predicting no change", "least_change_taken_as_resolved": "0.95 eV"}}}, "known_limit": "Our DFT code often warns that a k-mesh, which is shifted off Γ, lacks the crystal's symmetry. For 107 bulk crystals with that warning, the HSE06 gaps were within 0.1 eV of VASP's. Its effect on the slabs is untested.", "warnings": ["Nothing tests how far the two crystals would react in time, or whether this interface could be grown. Other faces, endings or oxygen contents can give very different values."], "caution": "Some of these results are doubtful; see the notes after them.", "substrate": {"formula": "Ca3PN", "space_group": "Pm-3m", "lattice_lengths_A": [4.697, 4.697, 4.697], "face": "(110)", "cells_in_the_ending": 1, "outer_planes_before_relaxing": "Ca, CaPN at 1.7 Å (the cut goes through a plane of Ca₂, and leaves it partly filled, with Ca)", "on_the_relaxed_bare_face": "each element's outermost atom lies at a depth of 0.0 Å for Ca, 1.0 Å for N and 1.3 Å for P", "hse06_gap_eV": 1.62, "r2scan_rvv10_gap_without_spin_orbit_coupling_eV": 1.11, "spin_orbit_coupling_included": false, "bare_ionisation_energy_eV": 2.2, "bare_electron_affinity_eV": 0.58}, "film": {"formula": "ZnSe", "space_group": "F-43m", "lattice_lengths_A": [5.645, 5.645, 5.645], "face": "(110)", "cells_in_the_ending": 1, "outer_planes_before_relaxing": "ZnSe, ZnSe at 2.0 Å", "on_the_relaxed_bare_face": "each element's outermost atom lies at a depth of 0.0 Å for Se and 0.6 Å for Zn", "note": "The lattice lengths are the unstrained crystal's, and the bare levels the strained film's.", "hse06_gap_eV": 2.34, "r2scan_rvv10_gap_without_spin_orbit_coupling_eV": 1.87, "spin_orbit_coupling_included": true, "bare_ionisation_energy_eV": 6.16, "bare_electron_affinity_eV": 3.82}, "fit": "4 cells of ZnSe(110) on 3 of Ca₃PN(110), with [1-10] along [1-11], in 93.6 Å² and 185 atoms; the film is strained by +1.9% and +1.9% in the plane and −1.2% along its normal", "values": {"valence_offset_eV": -1.91, "conduction_offset_eV": -1.18, "work_of_separation_J_per_m2": 0.91, "shortest_distance_across_A": 1.93, "interface_dipole_eV": 2.05, "alignment": "staggered (type II), with the lower conduction edge in ZnSe and the higher valence edge in Ca₃PN"}, "standard_errors": {"valence_offset_eV": 0.2, "conduction_offset_eV": 0.2, "interface_dipole_eV": 0.2}, "definitions": {"valence_offset_eV": "The film's valence edge less the substrate's.", "conduction_offset_eV": "The film's conduction edge less the substrate's.", "work_of_separation_J_per_m2": "The energy to part the interface into two relaxed slabs, with the film still strained.", "shortest_distance_across_A": "The shortest distance between an atom of the substrate and one of the film.", "interface_dipole_eV": "How far joining raises the film's levels against the substrate's, from where a common vacuum level puts them.", "standard_errors": "Rough allowances for tied endings, a field in a slab, charge in r²SCAN's bands or a semimetal's gap on the k-mesh. They aren't statistical, and leave out the method's own error."}, "search": ["the learned potential PET-MAD, with D3's dispersion, relaxed 32 placings, and has a work of separation of 1.02 J/m² for this one", "Ca₃PN ends, before relaxing and in one cell of its face, in Ca, CaPN at 1.7 Å (the cut goes through a plane of Ca₂, and leaves it partly filled, with Ca)", "ZnSe ends, before relaxing and in one cell of its face, in ZnSe, ZnSe at 2.0 Å"], "other_endings": [], "bonding": "shortest distance across 1.93 Å (Zn–N, the film's atom first); contacts within 1.17 times their covalent radii and 0.7 Å of both atoms' shortest: Zn–N 1.1 per nm² at 1.93 Å, Zn–P 2.1 per nm² at 2.43–2.44 Å, Se–Ca 9.6 per nm² at 2.82–3.41 Å, Zn–Ca 2.1 per nm² at 3.04–3.44 Å", "structure": {"cell_A": [[4.697, 6.643, 0.0], [-9.395, 6.643, 0.0], [0.0, 0.0, 56.0]], "symbols": "Ca Ca P N Ca Ca Ca P N Ca Ca Ca P N Ca Ca Ca P N Ca Ca Ca P N Ca Ca Ca P N Ca Ca Ca P N Ca Ca Ca P N Ca Ca Ca P N Ca Ca Ca P N Ca Ca Ca P N Ca Ca Ca P N Ca Ca Ca P N Ca Ca Ca P N Ca Ca Ca P N Ca Ca Ca P N Ca Ca Ca P N Ca Ca Ca P N Ca Ca Ca P N Ca Ca Ca P N Ca Ca Ca P N Ca Zn Se Zn Se Zn Se Zn Se Zn Se Zn Se Zn Se Zn Se Zn Se Zn Se Zn Se Zn Se Zn Se Zn Se Zn Se Zn Se Zn Se Zn Se Zn Se Zn Se Zn Se Zn Se Zn Se Zn Se Zn Se Zn Se Zn Se Zn Se Zn Se Zn Se Zn Se Zn Se Zn Se Zn Se Zn Se Zn Se Zn Se Zn Se Zn Se Zn Se", "substrate_atoms": 105, "positions_from_the_learned_potential_A": [[-7.05, 5.43, 7.09], [-4.7, 9.73, 8.13], [-4.7, 6.52, 8.44], [-2.35, 10.11, 8.15], [-2.35, 8.06, 9.62], [-2.35, 11.34, 10.12], [-4.7, 6.69, 11.52], [-4.7, 9.92, 11.58], [-2.35, 6.62, 11.51], [-7.05, 4.98, 13.16], [-2.35, 8.3, 13.16], [-4.7, 9.96, 14.82], [-4.7, 6.64, 14.82], [-2.35, 9.96, 14.82], [-2.35, 8.3, 16.49], [-7.05, 4.98, 16.49], [-4.7, 6.64, 18.15], [-4.7, 9.96, 18.15], [-2.35, 6.64, 18.15], [-7.05, 4.98, 19.81], [-2.35, 8.3, 19.81], [-4.7, 9.96, 21.47], [-4.7, 6.64, 21.47], [-2.35, 9.96, 21.47], [-2.35, 8.3, 23.13], [-7.05, 4.98, 23.13], [-4.7, 6.76, 24.69], [-4.61, 9.83, 24.52], [-2.35, 6.58, 24.84], [-2.18, 11.28, 26.08], [-2.39, 8.09, 26.66], [-4.66, 9.18, 28.6], [-4.85, 6.37, 27.71], [-2.58, 10.11, 28.02], [-7.4, 5.57, 28.95], [2.34, 5.43, 7.09], [-0.0, 3.08, 8.13], [-4.7, 13.17, 8.44], [2.34, 3.47, 8.15], [-7.05, 8.06, 9.62], [2.35, 4.7, 10.12], [-0.0, 0.04, 11.52], [-0.01, 3.27, 11.58], [-7.05, 6.62, 11.51], [2.35, 4.98, 13.16], [-7.05, 8.3, 13.16], [0.0, 3.32, 14.82], [0.0, 0.0, 14.82], [2.35, 3.32, 14.82], [-7.05, 8.3, 16.49], [2.35, 4.98, 16.49], [0.0, 0.0, 18.15], [0.0, 3.32, 18.15], [-7.05, 6.64, 18.15], [2.35, 4.98, 19.81], [-7.05, 8.3, 19.81], [0.0, 3.32, 21.47], [0.0, 0.0, 21.47], [2.35, 3.32, 21.47], [-7.05, 8.3, 23.13], [2.35, 4.98, 23.13], [0.02, 0.39, 24.76], [-0.01, 3.37, 24.65], [-7.08, 6.65, 24.77], [3.2, 4.88, 26.31], [-6.97, 8.22, 26.59], [0.31, 3.64, 27.9], [-0.17, 0.49, 27.87], [-6.72, 10.19, 28.02], [2.68, 5.3, 29.53], [-2.35, 5.43, 7.09], [-0.0, 9.73, 8.13], [-0.01, 6.52, 8.44], [-2.35, 3.47, 8.15], [2.35, 8.06, 9.62], [-2.35, 4.7, 10.12], [-0.0, 6.69, 11.52], [-0.01, 9.92, 11.58], [2.35, 6.62, 11.51], [-2.35, 4.98, 13.16], [-2.35, 1.66, 13.16], [0.0, 9.96, 14.82], [0.0, 6.64, 14.82], [-2.35, 3.32, 14.82], [-2.35, 1.66, 16.49], [-2.35, 4.98, 16.49], [0.0, 6.64, 18.15], [-4.7, 3.32, 18.15], [2.35, 6.64, 18.15], [-2.35, 4.98, 19.81], [-2.35, 1.66, 19.81], [-4.7, 3.32, 21.47], [0.0, 6.64, 21.47], [-2.35, 3.32, 21.47], [-2.35, 1.66, 23.13], [-2.35, 4.98, 23.13], [0.01, 6.41, 24.87], [0.03, 9.87, 24.63], [2.37, 6.62, 24.83], [-2.74, 4.81, 26.41], [2.09, 8.22, 26.55], [-0.33, 9.78, 28.69], [-0.19, 6.79, 28.25], [-2.45, 3.4, 28.29], [-2.35, 5.19, 29.78], [-0.35, 9.95, 48.3], [-2.97, 4.33, 48.91], [-4.22, 10.2, 46.88], [-1.89, 11.04, 46.8], [-0.68, 10.19, 44.82], [-0.7, 7.71, 44.86], [-4.22, 10.2, 42.87], [-1.89, 11.04, 42.87], [-0.69, 10.2, 40.9], [-0.72, 7.72, 40.9], [-4.22, 10.2, 38.93], [-1.89, 11.04, 38.93], [-0.69, 10.2, 36.96], [-0.72, 7.72, 36.96], [-4.25, 10.2, 35.02], [-1.91, 11.02, 34.99], [-0.42, 10.11, 33.28], [-0.68, 7.69, 32.94], [-3.61, 10.04, 31.86], [-6.24, 4.47, 31.26], [4.35, 6.63, 48.3], [-7.67, 7.65, 48.91], [0.48, 6.88, 46.88], [2.81, 7.72, 46.8], [4.01, 6.87, 44.82], [-5.4, 11.03, 44.86], [0.48, 6.88, 42.87], [2.81, 7.72, 42.87], [4.0, 6.88, 40.9], [-5.41, 11.04, 40.9], [0.48, 6.88, 38.93], [2.81, 7.72, 38.93], [4.0, 6.88, 36.96], [-5.41, 11.04, 36.96], [0.5, 6.89, 34.98], [2.82, 7.75, 35.01], [3.93, 6.88, 33.02], [-5.48, 11.04, 32.94], [0.27, 6.81, 30.68], [2.46, 7.73, 31.31], [-2.7, 6.63, 48.3], [-0.62, 7.65, 48.91], [-6.57, 6.88, 46.88], [-4.24, 7.72, 46.8], [-3.03, 6.87, 44.82], [-3.05, 4.39, 44.86], [-6.57, 6.88, 42.87], [-4.24, 7.72, 42.87], [-3.04, 6.88, 40.9], [-3.06, 4.4, 40.9], [-6.57, 6.88, 38.93], [-4.24, 7.72, 38.93], [-3.04, 6.88, 36.96], [-3.06, 4.4, 36.96], [-6.61, 6.86, 35.03], [-4.3, 7.73, 35.01], [-2.91, 6.78, 33.29], [-2.93, 4.4, 32.9], [-5.99, 6.82, 31.86], [-3.94, 7.77, 31.13], [2.0, 3.31, 48.3], [-5.32, 10.97, 48.91], [-1.87, 3.56, 46.88], [0.46, 4.4, 46.8], [1.66, 3.55, 44.82], [-7.75, 7.71, 44.86], [-1.87, 3.55, 42.87], [0.46, 4.4, 42.87], [1.65, 3.55, 40.9], [-7.76, 7.72, 40.9], [-1.87, 3.55, 38.93], [0.46, 4.4, 38.93], [1.65, 3.55, 36.96], [-7.76, 7.72, 36.96], [-1.85, 3.6, 34.96], [0.49, 4.42, 34.97], [1.45, 3.6, 32.89], [-7.82, 7.76, 33.01], [-1.63, 1.93, 29.21], [0.31, 4.3, 30.89]], "relaxed_positions_A": [[-7.05, 5.43, 7.09], [-4.7, 9.73, 8.13], [-4.7, 6.52, 8.44], [-2.35, 10.11, 8.15], [-2.35, 8.06, 9.62], [-2.35, 11.34, 10.12], [-4.7, 6.69, 11.52], [-4.7, 9.92, 11.58], [-2.35, 6.62, 11.51], [-7.05, 4.98, 13.16], [-2.35, 8.3, 13.16], [-4.7, 9.96, 14.82], [-4.7, 6.64, 14.82], [-2.35, 9.96, 14.82], [-2.35, 8.3, 16.49], [-7.05, 4.98, 16.49], [-4.7, 6.64, 18.15], [-4.7, 9.96, 18.15], [-2.35, 6.64, 18.15], [-7.05, 4.98, 19.81], [-2.35, 8.3, 19.81], [-4.7, 9.96, 21.47], [-4.7, 6.64, 21.47], [-2.35, 9.96, 21.47], [-2.35, 8.3, 23.13], [-7.05, 4.98, 23.13], [-4.7, 6.77, 24.73], [-4.61, 9.85, 24.57], [-2.34, 6.57, 24.87], [-2.2, 11.26, 26.09], [-2.34, 8.08, 26.67], [-4.66, 9.19, 28.58], [-4.81, 6.36, 27.76], [-2.57, 10.12, 28.05], [-7.37, 5.56, 28.97], [2.34, 5.43, 7.09], [-0.0, 3.08, 8.13], [-4.7, 13.17, 8.44], [2.34, 3.47, 8.15], [-7.05, 8.06, 9.62], [2.35, 4.7, 10.12], [-0.0, 0.04, 11.52], [-0.01, 3.27, 11.58], [-7.05, 6.62, 11.51], [2.35, 4.98, 13.16], [-7.05, 8.3, 13.16], [0.0, 3.32, 14.82], [0.0, 0.0, 14.82], [2.35, 3.32, 14.82], [-7.05, 8.3, 16.49], [2.35, 4.98, 16.49], [0.0, 0.0, 18.15], [0.0, 3.32, 18.15], [-7.05, 6.64, 18.15], [2.35, 4.98, 19.81], [-7.05, 8.3, 19.81], [0.0, 3.32, 21.47], [0.0, 0.0, 21.47], [2.35, 3.32, 21.47], [-7.05, 8.3, 23.13], [2.35, 4.98, 23.13], [0.02, 0.33, 24.73], [-0.02, 3.35, 24.72], [-7.07, 6.64, 24.8], [3.15, 4.87, 26.32], [-7.0, 8.21, 26.6], [0.29, 3.63, 27.93], [-0.18, 0.45, 27.94], [-6.75, 10.18, 28.07], [2.67, 5.3, 29.54], [-2.35, 5.43, 7.09], [-0.0, 9.73, 8.13], [-0.01, 6.52, 8.44], [-2.35, 3.47, 8.15], [2.35, 8.06, 9.62], [-2.35, 4.7, 10.12], [-0.0, 6.69, 11.52], [-0.01, 9.92, 11.58], [2.35, 6.62, 11.51], [-2.35, 4.98, 13.16], [-2.35, 1.66, 13.16], [0.0, 9.96, 14.82], [0.0, 6.64, 14.82], [-2.35, 3.32, 14.82], [-2.35, 1.66, 16.49], [-2.35, 4.98, 16.49], [0.0, 6.64, 18.15], [-4.7, 3.32, 18.15], [2.35, 6.64, 18.15], [-2.35, 4.98, 19.81], [-2.35, 1.66, 19.81], [-4.7, 3.32, 21.47], [0.0, 6.64, 21.47], [-2.35, 3.32, 21.47], [-2.35, 1.66, 23.13], [-2.35, 4.98, 23.13], [0.01, 6.43, 24.82], [0.02, 9.84, 24.69], [2.38, 6.62, 24.84], [-2.73, 4.79, 26.39], [2.14, 8.22, 26.53], [-0.3, 9.8, 28.66], [-0.14, 6.79, 28.32], [-2.42, 3.42, 28.31], [-2.37, 5.25, 29.74], [-0.36, 9.98, 48.37], [-2.98, 4.36, 48.98], [-4.22, 10.23, 46.95], [-1.9, 11.07, 46.88], [-0.69, 10.22, 44.9], [-0.71, 7.74, 44.93], [-4.22, 10.22, 42.95], [-1.9, 11.07, 42.95], [-0.7, 10.22, 40.98], [-0.72, 7.75, 40.98], [-4.22, 10.22, 39.01], [-1.9, 11.07, 39.0], [-0.7, 10.22, 37.03], [-0.72, 7.75, 37.03], [-4.26, 10.22, 35.08], [-1.92, 11.05, 35.08], [-0.44, 10.13, 33.34], [-0.7, 7.71, 33.02], [-3.64, 10.04, 31.89], [-6.26, 4.47, 31.33], [4.34, 6.66, 48.37], [-7.67, 7.68, 48.98], [0.47, 6.9, 46.95], [2.8, 7.75, 46.88], [4.01, 6.9, 44.9], [-5.41, 11.06, 44.93], [0.47, 6.9, 42.95], [2.8, 7.75, 42.95], [4.0, 6.9, 40.98], [-5.42, 11.07, 40.98], [0.47, 6.9, 39.01], [2.8, 7.75, 39.0], [4.0, 6.9, 37.03], [-5.42, 11.07, 37.03], [0.5, 6.91, 35.02], [2.82, 7.76, 35.08], [3.92, 6.9, 33.05], [-5.47, 11.06, 33.03], [0.29, 6.8, 30.71], [2.45, 7.76, 31.36], [-2.71, 6.66, 48.37], [-0.63, 7.68, 48.98], [-6.57, 6.9, 46.95], [-4.24, 7.75, 46.88], [-3.04, 6.9, 44.9], [-3.06, 4.42, 44.93], [-6.57, 6.9, 42.95], [-4.24, 7.75, 42.95], [-3.05, 6.9, 40.98], [-3.07, 4.43, 40.98], [-6.57, 6.9, 39.01], [-4.24, 7.75, 39.0], [-3.05, 6.9, 37.03], [-3.07, 4.43, 37.03], [-6.62, 6.88, 35.09], [-4.3, 7.76, 35.1], [-2.94, 6.83, 33.32], [-2.95, 4.44, 32.99], [-6.04, 6.83, 31.88], [-3.98, 7.78, 31.18], [1.99, 3.34, 48.37], [-5.33, 11.0, 48.98], [-1.87, 3.58, 46.95], [0.45, 4.43, 46.88], [1.66, 3.58, 44.9], [-7.75, 7.74, 44.93], [-1.87, 3.58, 42.95], [0.45, 4.43, 42.95], [1.65, 3.58, 40.98], [-7.77, 7.75, 40.98], [-1.87, 3.58, 39.01], [0.45, 4.43, 39.0], [1.65, 3.58, 37.03], [-7.77, 7.75, 37.03], [-1.85, 3.62, 35.01], [0.49, 4.44, 35.05], [1.45, 3.62, 32.95], [-7.83, 7.77, 33.1], [-1.64, 1.93, 29.23], [0.29, 4.31, 30.99]], "largest_force_eV_per_A": 0.075}, "notes_on_the_results": {"warnings": ["Ca₃PN's bare levels, and so the dipole, are those of its partly filled plane, and may be far from a real surface's. So may the line-up, where the crystals hardly bond.", "In r²SCAN's narrower gaps the two crystals' bands overlap, so charge that passes between them may make the offsets too small.", "The joined cell has rearranged, moving an atom of Zn in ZnSe by 2.5 Å, and another search could end elsewhere.", "The crystals have begun to react or mix, and the values include that. These atoms have lost at least half of their shortest bonds to their own crystal, and are bonded to the other: 1 Zn of ZnSe (from Se to N)."]}, "run_times": ["structure search with the learned potential PET-MAD and D3 (185 atoms): 308 s on 16 vCPUs (Intel Xeon).", "r²SCAN+rVV10 potentials and edges of a bulk crystal in our DFT code, 2 runs (2 to 5 atoms): 4 to 5 s each on 16 vCPUs (AMD EPYC, Intel Xeon).", "HSE06 band edges of a bulk crystal in our DFT code, 2 runs (2 to 5 atoms): 6 to 7 s each on 16 vCPUs (AMD EPYC).", "r²SCAN+rVV10 relaxation of a slab in our DFT code, 3 runs (80 to 185 atoms): 44 to 977 s each on 16 vCPUs (AMD EPYC).", "r²SCAN+rVV10 single point of a slab in our DFT code, 3 runs (80 to 185 atoms): 163 to 662 s each on 16 vCPUs (AMD EPYC, Intel Xeon)."]}